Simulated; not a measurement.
{"material": "Cm InGa₃N₄(010) [wurtzite (11-20)] on Ibam Na₃AgO₂(001)", "family": "junctions of semiconductors and insulators", "design": {"substrate": "Na3AgO2", "film": "InGa3N4", "fit": 1}, "method": "One abrupt interface between two stoichiometric slabs in vacuum, at 0 K, with the film strained to the substrate. Indices are on the axes of each space group's standard setting. Each crystal was relaxed beforehand in r²SCAN+rVV10 in VASP. The learned potential PET-MAD ranked its faces and endings, and with D3 chose the arrangement, and but for magnetic metals and some other magnets set the film's thinning and inner displacements and each slab's far face, which DFT holds as they are. r²SCAN+rVV10 in our DFT code (PAW, 480 eV, dipole correction) relaxed up to 6 Å on each side of the interface, and the same atoms of each slab alone, for up to three pairs of endings. The values are those of the pair with the highest work of separation less the cost of its two cuts, which is the potential's less what the bare slabs gain in DFT. Band edges are those of the unstrained bulk crystals in HSE06, plus any spin–orbit shift from r²SCAN in VASP, lined up by the atoms' potentials in each slab's middle, and followed to the interface along any field there.", "check_against_measurements": {"summary": "The valence offsets were compared with published measurements on 103 pairs, whatever face was measured, and the conduction offsets on 40, many of them derived from measured gaps. They were 0.91 and 0.93 eV off (root mean square). Half of the valence offsets were within 0.38 eV, but 19 missed by over 1 eV, and the worst by 3.9 eV. Sorted afterwards, those with a face that is said to be made neutral by a partly filled plane, or with a warning of a field, did no better than predicting no change, and those with a gap of over 6 eV were about 1.2 eV off. The work and the dipole are unchecked. About a fifth of the library was added after this comparison: most of its magnets, ordered alloys and semimetals, every crystal of over 24 atoms, and those with Pr, Nd or a noble gas.", "properties": {"valence offset": {"bar": "missed, with a mean error in a change of 0.92 eV, against a bar of 0.35 and 1.76 for predicting no change", "least_change_taken_as_resolved": "0.95 eV"}, "conduction offset": {"bar": "missed, with a mean error in a change of 0.70 eV, against a bar of 0.35 and 1.42 for predicting no change", "least_change_taken_as_resolved": "0.95 eV"}}}, "known_limit": "Our DFT code often warns that a k-mesh, which is shifted off Γ, lacks the crystal's symmetry. For 107 bulk crystals with that warning, the HSE06 gaps were within 0.1 eV of VASP's. Its effect on the slabs is untested.", "warnings": ["InGa₃N₄ is a small ordered cell, which stands for a crystal whose mixed atoms are usually disordered. Its gap and band edges may differ from a random one's by a few tenths of an eV.", "Nothing tests how far the two crystals would react in time, or whether this interface could be grown. Other faces, endings or oxygen contents can give very different values."], "caution": "Some of these results are doubtful; see the notes after them.", "substrate": {"formula": "Na3AgO2", "space_group": "Ibam", "lattice_lengths_A": [5.398, 10.775, 5.832], "face": "(001)", "cells_in_the_ending": 1, "outer_planes_before_relaxing": "Na₃, Ag₂O₄ at 1.5 Å, Na₆ at 2.9 Å (the cut goes through a plane of Na₆, and leaves it partly filled, with Na₃)", "on_the_relaxed_bare_face": "each element's outermost atom lies at a depth of 0.0 Å for Na, 1.1 Å for Ag and 1.2 Å for O", "hse06_gap_eV": 2.29, "r2scan_rvv10_gap_without_spin_orbit_coupling_eV": 1.51, "spin_orbit_coupling_included": true, "bare_ionisation_energy_eV": 2.64, "bare_electron_affinity_eV": 0.35}, "film": {"formula": "InGa3N4", "space_group": "Cm", "lattice_lengths_A": [12.058, 3.263, 5.677], "face": "(010)", "cells_in_the_ending": 1, "outer_planes_before_relaxing": "InGa₃N₄, InGa₃N₄ at 1.6 Å", "on_the_relaxed_bare_face": "each element's outermost atom lies at a depth of 0.0 Å for N, 0.1 Å for In and 0.4 Å for Ga", "note": "The lattice lengths are the unstrained crystal's, and the bare levels the strained film's.", "hse06_gap_eV": 2.19, "r2scan_rvv10_gap_without_spin_orbit_coupling_eV": 1.36, "spin_orbit_coupling_included": true, "bare_ionisation_energy_eV": 6.14, "bare_electron_affinity_eV": 3.95}, "fit": "1 cell of InGa₃N₄(010) on 1 of Na₃AgO₂(001), with [001] along [100], in 58.2 Å² and 208 atoms; the film is strained by +1.0% and −4.9% in the plane and +1.9% along its normal", "values": {"valence_offset_eV": -0.14, "conduction_offset_eV": -0.24, "work_of_separation_J_per_m2": 1.51, "shortest_distance_across_A": 1.93, "interface_dipole_eV": 3.36, "alignment": "between types I and II, as the two valence edges are nearly level"}, "standard_errors": {}, "definitions": {"valence_offset_eV": "The film's valence edge less the substrate's.", "conduction_offset_eV": "The film's conduction edge less the substrate's.", "work_of_separation_J_per_m2": "The energy to part the interface into two relaxed slabs, with the film still strained.", "shortest_distance_across_A": "The shortest distance between an atom of the substrate and one of the film.", "interface_dipole_eV": "How far joining raises the film's levels against the substrate's, from where a common vacuum level puts them."}, "search": ["the learned potential PET-MAD, with D3's dispersion, relaxed 32 placings, and has a work of separation of 1.56 J/m² for this one", "Na₃AgO₂ ends, before relaxing and in one cell of its face, in Na₃, Ag₂O₄ at 1.5 Å, Na₆ at 2.9 Å (the cut goes through a plane of Na₆, and leaves it partly filled, with Na₃)", "InGa₃N₄ ends, before relaxing and in one cell of its face, in InGa₃N₄, InGa₃N₄ at 1.6 Å", "InGa₃N₄'s indices are on its ordered cell's axes, and its (010) is the (11-20) face of its parent wurtzite"], "other_endings": [], "bonding": "shortest distance across 1.93 Å (Ga–O, the film's atom first); contacts within 1.17 times their covalent radii and 0.7 Å of both atoms' shortest: Ga–O 3.4 per nm² at 1.93–1.96 Å, In–O 1.7 per nm² at 2.20 Å, N–Na 8.6 per nm² at 2.22–2.59 Å, In–Na 1.7 per nm² at 2.61 Å, Ga–Na 5.2 per nm² at 2.83–2.96 Å, Ga–Ag 1.7 per nm² at 2.98 Å", "structure": {"cell_A": [[5.398, 0.0, 0.0], [0.0, 10.775, 0.0], [0.0, 0.0, 60.48]], "symbols": "Na Na Na Ag Ag O O O O Na Na Na Na Na Na Ag Ag O O O O Na Na Na Na Na Na Ag Ag O O O O Na Na Na Na Na Na Ag Ag O O O O Na Na Na Na Na Na Ag Ag O O O O Na Na Na Na Na Na Ag Ag O O O O Na Na Na Na Na Na Ag Ag O O O O Na Na Na Na Na Na Ag Ag O O O O Na Na Na In Ga Ga Ga N N N N In Ga Ga Ga N N N N In Ga Ga Ga N N N N In Ga Ga Ga N N N N In Ga Ga Ga N N N N In Ga Ga Ga N N N N In Ga Ga Ga N N N N In Ga Ga Ga N N N N In Ga Ga Ga N N N N In Ga Ga Ga N N N N In Ga Ga Ga N N N N In Ga Ga Ga N N N N In Ga Ga Ga N N N N In Ga Ga Ga N N N N", "substrate_atoms": 96, "positions_from_the_learned_potential_A": [[2.69, 5.38, 7.47], [0.51, 8.64, 7.6], [4.89, 2.13, 7.6], [2.7, 10.77, 8.59], [5.4, 5.38, 8.63], [1.22, 1.41, 8.77], [4.18, 9.36, 8.77], [3.95, 3.95, 8.68], [1.44, 6.82, 8.68], [0.0, 10.77, 10.1], [2.7, 5.38, 10.21], [0.06, 2.81, 10.21], [2.72, 2.58, 10.02], [5.34, 7.96, 10.21], [2.68, 8.19, 10.02], [5.4, 5.39, 11.6], [2.7, 10.77, 11.56], [3.9, 6.83, 11.59], [1.5, 3.94, 11.59], [1.22, 9.3, 11.57], [4.18, 1.47, 11.58], [2.7, 5.39, 13.03], [0.0, 0.0, 13.03], [2.7, 8.19, 13.03], [0.0, 7.97, 13.03], [2.7, 2.59, 13.03], [0.0, 2.8, 13.03], [2.7, 0.0, 14.49], [0.0, 5.39, 14.49], [1.21, 1.46, 14.49], [4.19, 9.31, 14.49], [3.91, 3.93, 14.49], [1.49, 6.85, 14.49], [0.0, 0.0, 15.95], [2.7, 5.39, 15.95], [0.0, 2.8, 15.95], [2.7, 2.59, 15.95], [0.0, 7.97, 15.95], [2.7, 8.19, 15.95], [0.0, 5.39, 17.41], [2.7, 0.0, 17.41], [3.91, 6.85, 17.41], [1.49, 3.93, 17.41], [1.21, 9.31, 17.41], [4.19, 1.46, 17.41], [2.7, 5.39, 18.87], [0.0, 0.0, 18.87], [2.7, 8.19, 18.87], [0.0, 7.97, 18.87], [2.7, 2.59, 18.87], [0.0, 2.8, 18.87], [2.7, 0.0, 20.32], [0.0, 5.39, 20.32], [1.21, 1.46, 20.32], [4.19, 9.31, 20.32], [3.91, 3.93, 20.32], [1.49, 6.85, 20.32], [0.0, 0.0, 21.78], [2.7, 5.39, 21.78], [0.0, 2.8, 21.78], [2.7, 2.59, 21.78], [0.0, 7.97, 21.78], [2.7, 8.19, 21.78], [0.0, 5.39, 23.24], [2.7, 0.0, 23.24], [3.91, 6.85, 23.24], [1.49, 3.93, 23.24], [1.21, 9.31, 23.24], [4.19, 1.46, 23.24], [2.7, 5.39, 24.7], [0.0, 0.0, 24.7], [2.7, 8.19, 24.7], [0.0, 7.97, 24.7], [2.7, 2.59, 24.7], [0.0, 2.8, 24.7], [2.7, 0.02, 26.21], [5.38, 5.37, 26.09], [1.23, 1.46, 26.22], [4.2, 9.36, 26.21], [3.92, 3.87, 26.16], [1.45, 6.85, 26.07], [5.32, 10.71, 27.97], [2.66, 5.36, 27.43], [0.1, 2.77, 27.73], [2.77, 2.51, 27.57], [0.07, 8.0, 27.64], [2.65, 8.21, 27.44], [5.37, 5.44, 28.86], [2.36, 0.41, 29.58], [3.86, 6.8, 28.63], [1.58, 4.07, 29.08], [1.43, 9.2, 29.21], [4.33, 1.54, 29.28], [3.41, 8.46, 29.89], [2.54, 5.85, 30.14], [3.26, 3.11, 30.14], [3.69, 9.09, 52.87], [2.14, 6.36, 52.55], [3.52, 3.71, 52.59], [2.1, 0.95, 52.51], [3.84, 7.06, 52.79], [1.94, 4.58, 53.01], [3.71, 1.87, 52.66], [1.8, 9.94, 52.86], [1.03, 3.79, 51.27], [4.63, 1.14, 51.13], [1.06, 9.22, 51.21], [4.66, 6.47, 51.16], [1.06, 1.68, 51.08], [4.7, 9.99, 51.25], [1.08, 7.2, 51.14], [4.48, 4.52, 51.14], [3.79, 9.17, 49.53], [1.94, 6.52, 49.46], [3.71, 3.81, 49.48], [1.94, 1.04, 49.45], [3.8, 7.04, 49.48], [1.96, 4.59, 49.54], [3.75, 1.81, 49.46], [1.8, 9.87, 49.5], [1.08, 3.77, 47.83], [4.62, 1.15, 47.83], [1.03, 9.2, 47.83], [4.62, 6.43, 47.83], [1.09, 1.64, 47.83], [4.7, 10.0, 47.83], [1.05, 7.2, 47.83], [4.5, 4.48, 47.83], [3.78, 9.16, 46.17], [1.92, 6.54, 46.17], [3.73, 3.81, 46.17], [1.92, 1.04, 46.17], [3.79, 7.03, 46.17], [2.0, 4.61, 46.17], [3.74, 1.81, 46.17], [1.8, 9.86, 46.17], [1.08, 3.77, 44.51], [4.62, 1.15, 44.5], [1.03, 9.2, 44.51], [4.62, 6.43, 44.51], [1.09, 1.64, 44.51], [4.7, 10.0, 44.51], [1.05, 7.2, 44.51], [4.5, 4.48, 44.51], [3.78, 9.16, 42.84], [1.92, 6.54, 42.84], [3.73, 3.81, 42.84], [1.92, 1.04, 42.84], [3.79, 7.03, 42.84], [2.0, 4.61, 42.84], [3.74, 1.81, 42.84], [1.8, 9.86, 42.84], [1.08, 3.77, 41.18], [4.62, 1.15, 41.18], [1.03, 9.2, 41.18], [4.62, 6.43, 41.18], [1.09, 1.64, 41.18], [4.7, 10.0, 41.18], [1.05, 7.2, 41.18], [4.5, 4.48, 41.18], [3.78, 9.16, 39.52], [1.92, 6.54, 39.51], [3.73, 3.81, 39.52], [1.92, 1.04, 39.52], [3.79, 7.03, 39.52], [2.0, 4.61, 39.52], [3.74, 1.81, 39.52], [1.8, 9.86, 39.52], [1.08, 3.77, 37.85], [4.62, 1.15, 37.85], [1.03, 9.2, 37.85], [4.62, 6.43, 37.85], [1.09, 1.64, 37.85], [4.7, 10.0, 37.85], [1.05, 7.2, 37.85], [4.5, 4.48, 37.85], [3.78, 9.16, 36.19], [1.92, 6.54, 36.19], [3.73, 3.81, 36.19], [1.92, 1.04, 36.19], [3.79, 7.03, 36.19], [2.0, 4.61, 36.19], [3.74, 1.81, 36.19], [1.8, 9.86, 36.19], [1.08, 3.77, 34.5], [4.64, 1.16, 34.5], [1.04, 9.22, 34.49], [4.65, 6.44, 34.6], [1.11, 1.65, 34.53], [4.69, 10.0, 34.52], [1.05, 7.2, 34.58], [4.49, 4.49, 34.54], [3.77, 9.24, 32.81], [1.97, 6.53, 32.97], [3.69, 3.8, 32.91], [1.97, 1.03, 32.85], [3.79, 7.1, 32.98], [1.93, 4.57, 32.74], [3.8, 1.8, 32.79], [1.76, 9.86, 32.79], [0.84, 3.64, 31.1], [4.82, 0.96, 31.07], [0.91, 9.09, 31.08], [4.92, 6.35, 31.66], [1.2, 1.61, 31.21], [4.61, 9.89, 31.03], [1.13, 7.2, 31.38], [4.41, 4.61, 31.31]], "relaxed_positions_A": [[2.69, 5.38, 7.47], [0.51, 8.64, 7.6], [4.89, 2.13, 7.6], [2.7, 10.77, 8.59], [5.4, 5.38, 8.63], [1.22, 1.41, 8.77], [4.18, 9.36, 8.77], [3.95, 3.95, 8.68], [1.44, 6.82, 8.68], [0.0, 10.77, 10.1], [2.7, 5.38, 10.21], [0.06, 2.81, 10.21], [2.72, 2.58, 10.02], [5.34, 7.96, 10.21], [2.68, 8.19, 10.02], [5.4, 5.39, 11.6], [2.7, 10.77, 11.56], [3.9, 6.83, 11.59], [1.5, 3.94, 11.59], [1.22, 9.3, 11.57], [4.18, 1.47, 11.58], [2.7, 5.39, 13.03], [0.0, 0.0, 13.03], [2.7, 8.19, 13.03], [0.0, 7.97, 13.03], [2.7, 2.59, 13.03], [0.0, 2.8, 13.03], [2.7, 0.0, 14.49], [0.0, 5.39, 14.49], [1.21, 1.46, 14.49], [4.19, 9.31, 14.49], [3.91, 3.93, 14.49], [1.49, 6.85, 14.49], [0.0, 0.0, 15.95], [2.7, 5.39, 15.95], [0.0, 2.8, 15.95], [2.7, 2.59, 15.95], [0.0, 7.97, 15.95], [2.7, 8.19, 15.95], [0.0, 5.39, 17.41], [2.7, 0.0, 17.41], [3.91, 6.85, 17.41], [1.49, 3.93, 17.41], [1.21, 9.31, 17.41], [4.19, 1.46, 17.41], [2.7, 5.39, 18.87], [0.0, 0.0, 18.87], [2.7, 8.19, 18.87], [0.0, 7.97, 18.87], [2.7, 2.59, 18.87], [0.0, 2.8, 18.87], [2.7, 0.0, 20.32], [0.0, 5.39, 20.32], [1.21, 1.46, 20.32], [4.19, 9.31, 20.32], [3.91, 3.93, 20.32], [1.49, 6.85, 20.32], [0.0, 0.0, 21.78], [2.7, 5.39, 21.78], [0.0, 2.8, 21.78], [2.7, 2.59, 21.78], [0.0, 7.97, 21.78], [2.7, 8.19, 21.78], [0.0, 5.39, 23.24], [2.7, 0.0, 23.24], [3.91, 6.85, 23.24], [1.49, 3.93, 23.24], [1.21, 9.31, 23.24], [4.19, 1.46, 23.24], [2.7, 5.39, 24.7], [0.0, 0.0, 24.7], [2.7, 8.19, 24.7], [0.0, 7.97, 24.7], [2.7, 2.59, 24.7], [0.0, 2.8, 24.7], [2.71, 0.02, 26.23], [5.38, 5.37, 26.09], [1.22, 1.47, 26.22], [4.21, 9.36, 26.2], [3.92, 3.88, 26.16], [1.46, 6.86, 26.09], [5.36, 10.73, 27.94], [2.66, 5.37, 27.44], [0.07, 2.79, 27.74], [2.75, 2.55, 27.6], [0.06, 8.0, 27.68], [2.67, 8.23, 27.49], [5.38, 5.43, 28.86], [2.56, 0.26, 29.36], [3.86, 6.79, 28.7], [1.58, 4.04, 29.1], [1.4, 9.24, 29.24], [4.32, 1.54, 29.29], [3.3, 8.35, 30.03], [2.55, 5.76, 30.18], [3.19, 3.0, 30.25], [3.69, 9.1, 52.88], [2.13, 6.37, 52.56], [3.51, 3.72, 52.6], [2.1, 0.96, 52.51], [3.83, 7.06, 52.8], [1.93, 4.59, 53.02], [3.71, 1.88, 52.67], [1.79, 9.95, 52.87], [1.02, 3.79, 51.28], [4.62, 1.15, 51.14], [1.05, 9.23, 51.22], [4.65, 6.48, 51.16], [1.05, 1.68, 51.09], [4.69, 9.99, 51.26], [1.07, 7.21, 51.15], [4.47, 4.53, 51.15], [3.78, 9.17, 49.53], [1.93, 6.53, 49.46], [3.7, 3.82, 49.48], [1.93, 1.05, 49.46], [3.79, 7.05, 49.48], [1.96, 4.6, 49.55], [3.74, 1.81, 49.47], [1.79, 9.87, 49.51], [1.07, 3.77, 47.84], [4.61, 1.16, 47.84], [1.02, 9.21, 47.84], [4.61, 6.43, 47.84], [1.08, 1.65, 47.84], [4.69, 10.0, 47.84], [1.04, 7.2, 47.84], [4.49, 4.48, 47.84], [3.77, 9.16, 46.18], [1.91, 6.54, 46.18], [3.72, 3.82, 46.18], [1.91, 1.05, 46.18], [3.78, 7.04, 46.18], [1.99, 4.62, 46.18], [3.74, 1.82, 46.18], [1.79, 9.87, 46.18], [1.07, 3.77, 44.51], [4.61, 1.16, 44.51], [1.02, 9.21, 44.51], [4.61, 6.43, 44.51], [1.08, 1.65, 44.51], [4.69, 10.0, 44.51], [1.04, 7.2, 44.51], [4.49, 4.48, 44.51], [3.77, 9.16, 42.85], [1.91, 6.54, 42.85], [3.72, 3.82, 42.85], [1.91, 1.05, 42.85], [3.78, 7.04, 42.85], [1.99, 4.62, 42.85], [3.74, 1.82, 42.85], [1.79, 9.87, 42.85], [1.07, 3.77, 41.19], [4.61, 1.16, 41.19], [1.02, 9.21, 41.19], [4.61, 6.43, 41.19], [1.08, 1.65, 41.19], [4.69, 10.0, 41.19], [1.04, 7.2, 41.19], [4.49, 4.48, 41.19], [3.77, 9.16, 39.52], [1.91, 6.54, 39.52], [3.72, 3.82, 39.52], [1.91, 1.05, 39.52], [3.78, 7.04, 39.52], [1.99, 4.62, 39.52], [3.74, 1.82, 39.52], [1.79, 9.87, 39.52], [1.07, 3.77, 37.86], [4.61, 1.16, 37.86], [1.02, 9.21, 37.86], [4.61, 6.43, 37.86], [1.08, 1.65, 37.86], [4.69, 10.0, 37.86], [1.04, 7.2, 37.86], [4.49, 4.48, 37.86], [3.77, 9.16, 36.2], [1.91, 6.54, 36.2], [3.72, 3.82, 36.2], [1.91, 1.05, 36.2], [3.78, 7.04, 36.2], [1.99, 4.62, 36.2], [3.74, 1.82, 36.2], [1.79, 9.87, 36.2], [1.07, 3.77, 34.5], [4.63, 1.16, 34.51], [1.03, 9.23, 34.5], [4.64, 6.44, 34.61], [1.11, 1.65, 34.53], [4.68, 10.01, 34.53], [1.05, 7.21, 34.58], [4.48, 4.49, 34.55], [3.75, 9.25, 32.83], [1.96, 6.53, 32.98], [3.67, 3.8, 32.93], [1.97, 1.04, 32.85], [3.79, 7.1, 32.97], [1.91, 4.58, 32.73], [3.81, 1.8, 32.8], [1.74, 9.86, 32.79], [0.8, 3.61, 31.11], [4.85, 0.94, 31.08], [0.88, 9.1, 31.09], [4.92, 6.34, 31.66], [1.23, 1.59, 31.18], [4.56, 9.87, 31.03], [1.13, 7.21, 31.36], [4.39, 4.6, 31.32]], "largest_force_eV_per_A": 0.025}, "notes_on_the_results": {"warnings": ["Na₃AgO₂'s bare levels, and so the dipole, are those of its partly filled plane, and may be far from a real surface's. So may the line-up, where the crystals hardly bond.", "The joined cell has rearranged, moving an atom of Na in Na₃AgO₂ by 3.2 Å, and another search could end elsewhere."]}, "run_times": ["structure search with the learned potential PET-MAD and D3 (208 atoms): 522 s on 16 vCPUs (AMD EPYC).", "r²SCAN+rVV10 potentials and edges of a bulk crystal in our DFT code, 2 runs (8 to 12 atoms): 8 to 13 s each on 16 vCPUs (AMD EPYC).", "HSE06 band edges of a bulk crystal in our DFT code, 2 runs (8 to 12 atoms): 9 to 28 s each on 16 vCPUs (Intel Xeon).", "r²SCAN+rVV10 relaxation of a slab in our DFT code, 3 runs (96 to 208 atoms): 187 to 800 s each on 16 vCPUs (Intel Xeon).", "r²SCAN+rVV10 single point of a slab in our DFT code, 3 runs (96 to 208 atoms): 58 to 273 s each on 16 vCPUs (Intel Xeon)."]}